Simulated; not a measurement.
{"material": "Fm-3m Th(111) on P-3m1 HfS₂(0001)", "family": "metals on semiconductors and insulators", "design": {"substrate": "HfS2", "film": "Th", "fit": 1}, "method": "One abrupt interface between two stoichiometric slabs in vacuum, at 0 K, with the film strained to the substrate. Indices are on the axes of each space group's standard setting. Each crystal was relaxed beforehand in r²SCAN+rVV10 in VASP. The learned potential PET-MAD ranked its faces and endings, and with D3 chose the arrangement, and but for magnetic metals and some other magnets set the film's thinning and inner displacements and each slab's far face, which DFT holds as they are. r²SCAN+rVV10 in our DFT code (PAW, 480 eV, dipole correction) relaxed up to 6 Å on each side of the interface, and the same atoms of each slab alone, for up to three pairs of endings. The values are those of the pair with the highest work of separation less the cost of its two cuts, which is the potential's less what the bare slabs gain in DFT. Band edges are those of the unstrained bulk crystals in HSE06, plus any spin–orbit shift from r²SCAN in VASP, lined up by the atoms' potentials in each slab's middle, and followed to the interface along any field there.", "check_against_measurements": {"summary": "The barriers were compared with published measurements on 249 pairs, whatever face was measured and with a pair's two barriers related by its measured gap, and were 0.45 eV off for electrons and 0.53 for holes (root mean square), with the largest misses on wide gaps. Their differences between two substrates under one metal beat predicting none, though for electrons only narrowly without the gaps of over 5 eV, but those between two metals on one substrate didn't: they were 0.44 eV off against 0.38, though 70% of those measured at 0.2 eV or more had the right sign. The works were compared with those of 62 pairs, mostly from liquid drops on ceramics or glass and then raised by 28% (the median by which the solid metals' calculated surface energies exceed their liquids' measured surface tensions), and were 0.76 J/m² too high on average, most of all on nitrides, SiC and diamond, and their differences were worse than predicting none (1.04 against 0.54 J/m²). The dipole is unchecked. Where two metals' barriers were calculated to differ by 0.65 eV or more, the measured difference was typically a third of that, so a ranking of metals is the calculation's, and may not hold in real contacts. The 25 electron barriers that were calculated at 0.6 eV or less, with 1.5 eV or more for holes, were 0.5 eV too low on average. About a fifth of the library was added after this comparison: most of its magnets, ordered alloys and semimetals, every crystal of over 24 atoms, and those with Pr, Nd or a noble gas. Eleven electron barriers with those metals, seven of them Cr's, were then 0.77 eV off, or 0.43 without Cr on BN, which was 2.2 eV too low. Three more were stopped unfinished.", "properties": {"electron barrier": {"bar": "missed, with an error in a change of substrate of 0.63 eV, against a bar of 0.40 and 1.31 for predicting no change", "least_change_taken_as_resolved": "0.65 eV"}, "hole barrier": {"bar": "missed, with an error in a change of substrate of 0.80 eV, against a bar of 0.40 and 1.71 for predicting no change", "least_change_taken_as_resolved": "0.8 eV"}}, "failed": {"a barrier's change between two metals on one substrate": "an error of 0.44 eV, against a bar of 0.40 and 0.38 for predicting no change", "work of separation": "an error in a change of 1.04 J/m², against a bar of 0.45 and 0.54 for predicting no change"}}, "known_limit": "Against measurements of liquid metals on crystals with a gap, this method's works of separation did worse than predicting no change. They are those of ideal, clean faces, and can be many times the measured ones, above all on diamond, SiC and nitrides.", "warnings": ["Nothing tests how far the two crystals would react in time, or whether this interface could be grown. Other faces, endings or oxygen contents can give very different values."], "caution": "Some of these results are doubtful; see the notes after them.", "substrate": {"formula": "HfS2", "space_group": "P-3m1", "lattice_lengths_A": [3.63, 3.63, 5.885], "face": "(0001)", "cells_in_the_ending": 1, "outer_planes_before_relaxing": "S, Hf at 1.4 Å, S at 2.9 Å", "on_the_relaxed_bare_face": "each element's outermost atom lies at a depth of 0.0 Å for S and 1.4 Å for Hf", "hse06_gap_eV": 1.85, "r2scan_rvv10_gap_without_spin_orbit_coupling_eV": 1.33, "spin_orbit_coupling_included": true, "bare_ionisation_energy_eV": 6.81, "bare_electron_affinity_eV": 4.96}, "film": {"formula": "Th", "space_group": "Fm-3m", "lattice_lengths_A": [5.022, 5.022, 5.022], "face": "(111)", "cells_in_the_ending": 1, "outer_planes_before_relaxing": "Th, Th at 2.9 Å", "note": "The lattice lengths are the unstrained crystal's, and the bare levels the strained film's.", "bare_work_function_eV": 3.58}, "fit": "1 cell of Th(111) on 1 of HfS₂(0001), with [1-10] along [11-20], in 11.4 Å² and 16 atoms; the film is strained by +2.2% and +2.2% in the plane and +1.4% along its normal", "values": {"electron_barrier_eV": 0.26, "hole_barrier_eV": 1.58, "work_of_separation_J_per_m2": 2.0, "shortest_distance_across_A": 2.89, "interface_dipole_eV": -1.64}, "standard_errors": {"electron_barrier_eV": 0.2, "hole_barrier_eV": 0.2, "interface_dipole_eV": 0.2}, "definitions": {"electron_barrier_eV": "The substrate's conduction edge less the Fermi level.", "hole_barrier_eV": "The Fermi level less the substrate's valence edge.", "work_of_separation_J_per_m2": "The energy to part the interface into two relaxed slabs, with the film still strained.", "shortest_distance_across_A": "The shortest distance between an atom of the substrate and one of the film.", "interface_dipole_eV": "How far joining raises the film's levels against the substrate's, from where a common vacuum level puts them.", "standard_errors": "Rough allowances for tied endings, a field in a slab, charge in r²SCAN's bands or a semimetal's gap on the k-mesh. They aren't statistical, and leave out the method's own error."}, "search": ["the learned potential PET-MAD, with D3's dispersion, relaxed 32 placings, and has a work of separation of 2.24 J/m² for this one", "HfS₂ ends, before relaxing and in one cell of its face, in S, Hf at 1.4 Å, S at 2.9 Å"], "other_endings": [], "bonding": "shortest distance across 2.89 Å (Th–S, the film's atom first); contacts within 1.17 times their covalent radii and 0.7 Å of both atoms' shortest: Th–S 26.3 per nm² at 2.89 Å", "structure": {"cell_A": [[3.63, 0.0, 0.0], [-1.815, 3.144, 0.0], [0.0, 0.0, 44.8]], "symbols": "S Hf S S Hf S S Hf S S Hf S Th Th Th Th", "substrate_atoms": 12, "positions_from_the_learned_potential_A": [[1.81, 1.04, 6.89], [1.81, 3.13, 8.33], [-0.0, 2.09, 9.76], [1.81, 1.05, 12.78], [0.0, 0.0, 14.21], [-0.0, 2.1, 15.65], [1.81, 1.05, 18.66], [0.0, 0.0, 20.1], [-0.0, 2.1, 21.53], [1.82, 1.05, 24.46], [0.01, 0.0, 25.86], [0.01, 2.09, 27.4], [1.88, 1.39, 37.91], [0.06, 2.43, 35.1], [0.0, 0.48, 32.3], [1.82, 1.04, 29.41]], "relaxed_positions_A": [[1.81, 1.04, 6.89], [1.81, 3.13, 8.33], [-0.0, 2.09, 9.76], [1.81, 1.05, 12.78], [0.0, 0.0, 14.21], [0.0, 2.1, 15.65], [1.81, 1.05, 18.66], [0.0, 0.0, 20.1], [0.0, 2.1, 21.53], [1.83, 1.07, 24.52], [0.01, 0.03, 25.94], [0.02, 2.12, 27.45], [1.87, 1.11, 38.02], [0.06, 2.15, 35.21], [0.03, 0.08, 32.4], [1.84, 1.07, 29.44]], "largest_force_eV_per_A": 0.031}, "notes_on_the_results": {"warnings": ["The Fermi level has reached r²SCAN's own conduction band, whose carriers hold it back, so the barriers are less sure. The edges are read just behind the relaxed atoms."]}, "run_times": ["structure search with the learned potential PET-MAD and D3 (16 atoms): 72 s on 16 vCPUs (AMD EPYC).", "r²SCAN+rVV10 potentials and edges of a bulk crystal in our DFT code (3 atoms): 5 s on 16 vCPUs (AMD EPYC).", "HSE06 band edges of a bulk crystal in our DFT code (3 atoms): 8 s on 16 vCPUs (AMD EPYC).", "r²SCAN+rVV10 relaxation of a slab in our DFT code, 2 runs (12 to 16 atoms): 11 to 85 s each on 16 vCPUs (AMD EPYC).", "r²SCAN+rVV10 single point of a slab in our DFT code, 2 runs (12 to 16 atoms): 9 to 37 s each on 16 vCPUs (AMD EPYC).", "r²SCAN+rVV10 relaxation of a slab in our DFT code (4 atoms): 67 s on 16 vCPUs (AMD EPYC).", "r²SCAN+rVV10 single point of a slab in our DFT code (4 atoms): 17 s on 16 vCPUs (AMD EPYC)."]}